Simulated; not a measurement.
{"series": "Single impacts of He on bare W(100), along the normal, aimed at point 26 of an evenly scattered sequence", "what_changes": "the impact's energy", "about": "These values are gathered from the members' own records, and the series may have further members that aren't given here. A pair of members is compared in the methods that have both. The methods disagree on it if two put it in opposite orders, each by more than any stated margin, and it's otherwise too close to tell if one is within that margin. Signs are counted likewise. A percentage is null where the mean size is within the margin. Agreement between methods doesn't show that they're right.", "quantities": [{"quantity": "the share of its energy that the projectile takes away, in %", "methods_and_checks": ["Each value is from one trajectory of a neutral atom into a slab at rest, by Born–Oppenheimer dynamics in VASP in the functional that is named. In r²SCAN this method passed our check against measured scattering and trapping of noble gases on Pt and W, which doesn't test damage or sputtering. The periodic cells are small, which can change what leaves and the damage. Such cells were tested against much larger ones with Ar, on a learned potential. Where either cell lost an atom off its top, both lost as many in about 70%. The counts of broken bonds differed by 28% of their mean. Bonds are judged by distance."], "members": [{"member": "8 eV", "note": "In r²SCAN: The He is reflected, and keeps 7.28 eV (91.0% of its energy). Nothing else leaves within 118 fs. No bond is left broken or new.", "r²SCAN": 91.0}, {"member": "15 eV", "note": "In r²SCAN: The He is reflected, and keeps 12.27 eV (81.8% of its energy). Nothing else leaves within 113 fs. No bond is left broken or new.", "r²SCAN": 81.8}, {"member": "25 eV", "note": "In r²SCAN: The He is reflected, and keeps 15.58 eV (62.3% of its energy). Nothing else leaves within 205 fs. Its own record lists a doubt.", "r²SCAN": 62.3}]}, {"quantity": "the projectile's greatest depth beneath the host's highest atom, in Å", "methods_and_checks": ["Each value is from one trajectory of a neutral atom into a slab at rest, by Born–Oppenheimer dynamics in VASP in the functional that is named. In r²SCAN this method passed our check against measured scattering and trapping of noble gases on Pt and W, which doesn't test damage or sputtering."], "members": [{"member": "8 eV", "r²SCAN": 0.1}, {"member": "15 eV", "r²SCAN": 0.54}, {"member": "25 eV", "note": "Its own record lists a doubt.", "r²SCAN": 3.55}]}, {"quantity": "the greatest kinetic energy of any of the slab's atoms, in eV", "methods_and_checks": ["Each value is from one trajectory of a neutral atom into a slab at rest, by Born–Oppenheimer dynamics in VASP in the functional that is named. In r²SCAN this method passed our check against measured scattering and trapping of noble gases on Pt and W, which doesn't test damage or sputtering."], "members": [{"member": "8 eV", "r²SCAN": 0.23}, {"member": "15 eV", "r²SCAN": 1.18}, {"member": "25 eV", "note": "Its own record lists a doubt.", "r²SCAN": 1.86}]}, {"quantity": "the potential energy at the step with the greatest force on the projectile, in eV", "methods_and_checks": ["Single points in VASP on structures from one r²SCAN trajectory for each member, counted from the slab at rest and the projectile far away. All the methods share those structures, and what an impact leaves is partly chance, so their agreement doesn't make a jump between members a trend. No such energy has been checked against a measurement."], "members": [{"member": "8 eV", "r²SCAN": 6.27, "r²SCAN+rVV10": 6.21, "PBEsol": 5.9, "RPBE": 6.7}, {"member": "15 eV", "r²SCAN": 13.53, "r²SCAN+rVV10": 13.47, "PBEsol": 13.01, "RPBE": 14.01}, {"member": "25 eV", "note": "Its own record lists a doubt.", "r²SCAN": 19.35, "r²SCAN+rVV10": 19.29, "PBEsol": 18.71, "RPBE": 19.81}], "agreement": {"margin": 0.2, "all methods": {"on_each_member's_sign": {"agree": 3, "disagree": 0}, "on_each_pair's_order": {"agree": 3, "disagree": 0}}, "r²SCAN+rVV10 against r²SCAN": {"on_each_member's_sign": {"agree": 3, "disagree": 0}, "on_each_pair's_order": {"agree": 3, "disagree": 0}, "mean_difference": -0.06, "mean_absolute_difference_as_percent_of_the_mean_size": 0.5, "mean_absolute_difference_in_changes_between_members_as_percent_of_their_mean_size": 0.0}, "PBEsol against r²SCAN": {"on_each_member's_sign": {"agree": 3, "disagree": 0}, "on_each_pair's_order": {"agree": 3, "disagree": 0}, "mean_difference": -0.51, "mean_absolute_difference_as_percent_of_the_mean_size": 3.9, "mean_absolute_difference_in_changes_between_members_as_percent_of_their_mean_size": 2.1}, "RPBE against r²SCAN": {"on_each_member's_sign": {"agree": 3, "disagree": 0}, "on_each_pair's_order": {"agree": 3, "disagree": 0}, "mean_difference": 0.457, "mean_absolute_difference_as_percent_of_the_mean_size": 3.5, "mean_absolute_difference_in_changes_between_members_as_percent_of_their_mean_size": 0.4}}}]}